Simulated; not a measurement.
{"series": "Adsorption of NHx on fluorinated wurtzite ZnO(10-10), with 11.9 F per nm²", "what_changes": "the number of H", "about": "These values are gathered from the members' own records, and the series may have further members that aren't given here. A pair of members is compared in the methods that have both. The methods disagree on it if two put it in opposite orders, each by more than any stated margin, and it's otherwise too close to tell if one is within that margin. Signs are counted likewise. A percentage is null where the mean size is within the margin. Agreement between methods doesn't show that they're right.", "quantities": [{"quantity": "adsorption energy, in eV", "methods_and_checks": ["Plane-wave PAW DFT, with one adsorbate in a periodic slab's cell. A learned potential proposed the poses, r²SCAN+rVV10 relaxed the best, and the other functionals took its lowest structure, which they relaxed again on metals and left as it was elsewhere, so another form may be lower in them. Each value is for the lowest structure found in which the adsorbate stays whole, counted from the clean slab and the free adsorbate, and is negative for binding. A member that reacted in every start, or in effect in its lowest structure, is missing. Reactions weren't searched for and no barrier was calculated, so a member with no remark on a lower product may be only metastable too. Members can also differ in their cell, as each one's coverage shows, and unlike surfaces in their slab's thickness and in how fully they're ended."], "members": [{"member": "N", "note": "0.7 per nm²; N bonded to the surface's O at 1.36 Å, with 2 Zn–O bonds of the slab opened, reaching below the outermost atoms; counted from a metastable form of the clean slab; its class is unchecked against measurements", "r²SCAN+rVV10": -1.66, "rev-vdW-DF2": -2.04, "RPBE-D3": -1.84, "HSE06-D3": -1.63, "ωB97M-V": -1.54}, {"member": "NH2", "note": "0.7 per nm²; N bonded to the surface's Zn at 1.98 Å, with 2 Zn–F bonds of the slab opened; counted from a metastable form of the clean slab; its class is unchecked against measurements; its own record has a doubt", "r²SCAN+rVV10": -1.14, "rev-vdW-DF2": -1.21, "RPBE-D3": -1.01, "HSE06-D3": -0.18}, {"member": "NH3", "note": "0.7 per nm²; N bonded to the surface's Zn at 2.01 Å, hydrogen-bonded, with 1 Zn–O bond of the slab opened; counted from a metastable form of the clean slab; its class is unchecked against measurements", "r²SCAN+rVV10": -1.34, "rev-vdW-DF2": -1.3, "RPBE-D3": -1.29, "HSE06-D3": -1.3, "ωB97M-V": -1.34}], "agreement": {"margin": 0.05, "all methods": {"on_each_member's_sign": {"agree": 3, "disagree": 0}, "on_each_pair's_order": {"agree": 3, "disagree": 0}}, "rev-vdW-DF2 against r²SCAN+rVV10": {"on_each_member's_sign": {"agree": 3, "disagree": 0}, "on_each_pair's_order": {"agree": 3, "disagree": 0}, "mean_difference": -0.137, "mean_absolute_difference_as_percent_of_the_mean_size": 11.8, "mean_absolute_difference_in_changes_between_members_as_percent_of_their_mean_size": 80.8}, "RPBE-D3 against r²SCAN+rVV10": {"on_each_member's_sign": {"agree": 3, "disagree": 0}, "on_each_pair's_order": {"agree": 3, "disagree": 0}, "mean_difference": 0.0, "mean_absolute_difference_as_percent_of_the_mean_size": 8.7, "mean_absolute_difference_in_changes_between_members_as_percent_of_their_mean_size": 59.6}, "HSE06-D3 against r²SCAN+rVV10": {"on_each_member's_sign": {"agree": 3, "disagree": 0}, "on_each_pair's_order": {"agree": 3, "disagree": 0}, "mean_difference": 0.343, "mean_absolute_difference_as_percent_of_the_mean_size": 24.9, "mean_absolute_difference_in_changes_between_members_as_percent_of_their_mean_size": 178.8}, "ωB97M-V against r²SCAN+rVV10": {"on_each_member's_sign": {"agree": 2, "disagree": 0}, "on_each_pair's_order": {"agree": 1, "disagree": 0}, "mean_difference": 0.06, "mean_absolute_difference_as_percent_of_the_mean_size": 4.0, "mean_absolute_difference_in_changes_between_members_as_percent_of_their_mean_size": 37.5}}}]}